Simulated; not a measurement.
{"formula": "Cs8PaO6", "space_group": "R-3", "property": "a calculation that gave no result", "of": {"calculation": "the spins' linear response", "settings": {"transition": "Curie", "functional": "r2SCAN"}}, "method": {"name": "the spins' linear response, for the crystal as relaxed in r²SCAN+rVV10", "program": "dft"}, "notes": ["The remaining notes are on the crystal's structure and ground state.", "Few compounds of Pa have been made, so a missing competing phase is likelier than usual."], "caution": "The crystal's structure or ground state is in some doubt; see the notes after the results.", "structure": {"cell": {"a": 7.16, "c": 35.185}, "sites": [["Cs", "6c", 0, 0, 0.3333], ["Cs", "18f", 0, 0.3432, 0.9155], ["Pa", "3a", 0, 0, 0], ["O", "18f", 0.0002, 0.7531, 0.9619]], "relaxed_in": "r²SCAN+rVV10", "starting_structure": "a guess, made by putting other elements into another crystal's structure, and relaxing or resizing it with learned potentials"}, "ground_state": {"method": "r²SCAN+rVV10", "program": "dft", "energy_above_hull_meV_per_atom": 0, "magnetic_order": "ferromagnetic", "kind_of_order_is_decided_in_this_method": false}, "notes_on_the_results": {"notes": ["The calculation in r²SCAN gave no ordering temperature. The response couldn't be completed, as happens where a moment dies on the finer mesh or the state is unstable, so there are no values.", "The remaining notes are on the crystal's structure and ground state.", "The magnetic order is undecided, since no order with opposed spins was tried. DFT often gives a metal weak moments that the real one lacks, so this one's may not be real.", "The ground state's Fermi level lies about 1.0 eV above a gap of about 0.4 eV, with 1 electron between them for every 15 atoms. r²SCAN puts the filled 5f levels of protactinium too high and the empty ones too low, which can close a gap, and then makes its magnetic order unreliable. Such salts are usually insulators, so the real crystal may well have a gap."]}, "run_times": {"this_calculation": ["r²SCAN single point (15 atoms, 32 k-points, spin-polarised, light settings): 22 s on 4 vCPUs (Intel Xeon).", "r²SCAN single point with exchange couplings, stopped by an error (15 atoms, 196 k-points, spin-polarised): 2.9 min on 16 vCPUs (AMD EPYC).", "Together these used 47 vCPU-minutes."]}}